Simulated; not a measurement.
{"formula": "In2Se5", "space_group": "C2/c", "property": "Bader charges", "method": {"name": "r²SCAN+rVV10, with Bader's analysis of the density", "program": "our DFT code", "known_error": "In our tests on over 100 crystals, our DFT code's and VASP's mean charges of an element differed by 0.01 e in the median, and by about 0.3 e at most, in perchlorates, where our DFT code's match a calculation with all the electrons."}, "notes": ["Sites are numbered by element in the order of the structure's list, and are given only where an element's atoms differ by 0.05 e or more.", "A Bader charge is not an oxidation state: in a salt it's usually smaller, and in an alloy it also counts how the atoms share the space.", "Our own script averages the atoms' charges, and gives any maximum of the density on a bond between two like atoms of a non-metal or metalloid to those atoms.", "The remaining notes are on the crystal's structure and ground state.", "The gap in r²SCAN+rVV10 is typically 20 to 30% too narrow, by our tests."], "caution": "The crystal's structure or ground state is in some doubt; see the notes after the results.", "structure": {"cell": {"a": 15.503, "b": 4.089, "c": 37.131, "beta": 98.78}, "sites": [["In", "8f", 0.0099, 0.1161, 0.4451], ["In", "8f", 0.1338, 0.3857, 0.6152], ["In", "8f", 0.2013, 0.2736, 0.7826], ["Se", "4e", 0, 0.2724, 0.25], ["Se", "8f", 0.0355, 0.1105, 0.1275], ["Se", "8f", 0.0514, 0.3756, 0.7999], ["Se", "8f", 0.0884, 0.3893, 0.5416], ["Se", "8f", 0.1719, 0.0258, 0.4675], ["Se", "8f", 0.1878, 0.3314, 0.9182], ["Se", "8f", 0.1898, 0.2787, 0.7083], ["Se", "8f", 0.2018, 0.025, 0.3679]], "relaxed_in": "r²SCAN+rVV10", "starting_structure": "a guess, made by putting other elements into another crystal's structure, and relaxing or resizing it with learned potentials"}, "values": {"mean_charges_e": {"In": 1.12, "Se": -0.45}, "charges_of_unlike_sites_e": {"Se1": 0.0, "Se2": -0.73, "Se3": -0.34, "Se4": -0.78, "Se5": -0.32, "Se6": 0.0, "Se7": -0.79, "Se8": -0.4}, "mean_basin_volumes_Å3": {"In": 19.7, "Se": 30.9}}, "ground_state": {"method": "r²SCAN+rVV10", "program": "our DFT code", "energy_above_hull_meV_per_atom": 21, "magnetic_order": "none"}, "notes_on_the_results": {"notes": ["The remaining notes are on the crystal's structure and ground state.", "The crystal's relaxation moved far from the starting structure."]}, "run_times": {"this_property": ["Our DFT code, r²SCAN+rVV10 single point with Bader charges (42 atoms, 40 k-points): 63 s on 16 vCPUs (AMD EPYC)."]}}